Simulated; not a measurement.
{"material": "Pnma Ca₂SiO₄(010) on Pbcn Rh₂O₃(100)", "family": "junctions of semiconductors and insulators", "design": {"substrate": "Rh2O3", "film": "Ca2SiO4", "fit": 1}, "method": "One abrupt interface between two stoichiometric slabs in vacuum, at 0 K, with the film strained to the substrate. Indices are on the axes of each space group's standard setting. Each crystal was relaxed beforehand in r²SCAN+rVV10 in VASP. The learned potential PET-MAD ranked its faces and endings, and with D3 chose the arrangement, and but for magnetic metals and some other magnets set the film's thinning and inner displacements and each slab's far face, which DFT holds as they are. r²SCAN+rVV10 in our DFT code (PAW, 480 eV, dipole correction) relaxed up to 6 Å on each side of the interface, and the same atoms of each slab alone, for up to three pairs of endings. The values are those of the pair with the highest work of separation less the cost of its two cuts, which is the potential's less what the bare slabs gain in DFT. Band edges are those of the unstrained bulk crystals in HSE06, plus any spin–orbit shift from r²SCAN in VASP, lined up by the atoms' potentials in each slab's middle, and followed to the interface along any field there.", "check_against_measurements": {"summary": "The valence offsets were compared with published measurements on 103 pairs, whatever face was measured, and the conduction offsets on 40, many of them derived from measured gaps. They were 0.91 and 0.93 eV off (root mean square). Half of the valence offsets were within 0.38 eV, but 19 missed by over 1 eV, and the worst by 3.9 eV. Sorted afterwards, those with a face that is said to be made neutral by a partly filled plane, or with a warning of a field, did no better than predicting no change, and those with a gap of over 6 eV were about 1.2 eV off. The work and the dipole are unchecked. About a fifth of the library was added after this comparison: most of its magnets, ordered alloys and semimetals, every crystal of over 24 atoms, and those with Pr, Nd or a noble gas.", "properties": {"valence offset": {"bar": "missed, with a mean error in a change of 0.92 eV, against a bar of 0.35 and 1.76 for predicting no change", "least_change_taken_as_resolved": "0.95 eV"}, "conduction offset": {"bar": "missed, with a mean error in a change of 0.70 eV, against a bar of 0.35 and 1.42 for predicting no change", "least_change_taken_as_resolved": "0.95 eV"}}}, "warnings": ["Only those faces of Ca₂SiO₄ that have small cells were tried, so it may have one of lower energy.", "Nothing tests how far the two crystals would react in time, or whether this interface could be grown. Other faces, endings or oxygen contents can give very different values."], "caution": "Some of these results are doubtful; see the notes after them.", "substrate": {"formula": "Rh2O3", "space_group": "Pbcn", "lattice_lengths_A": [7.244, 5.177, 5.38], "face": "(100)", "cells_in_the_ending": 1, "outer_planes_before_relaxing": "O₂, Rh₂ at 0.3 Å, O₂ at 1.1 Å, Rh₂ at 1.9 Å", "on_the_relaxed_bare_face": "each element's outermost atom lies at a depth of 0.0 Å for O and 0.3 Å for Rh", "hse06_gap_eV": 2.56, "r2scan_rvv10_gap_without_spin_orbit_coupling_eV": 0.99, "spin_orbit_coupling_included": true, "bare_ionisation_energy_eV": 6.06, "bare_electron_affinity_eV": 3.5}, "film": {"formula": "Ca2SiO4", "space_group": "Pnma", "lattice_lengths_A": [11.174, 6.745, 5.072], "face": "(010)", "cells_in_the_ending": 1, "outer_planes_before_relaxing": "Ca, O₂ at 0.4 Å, Ca₂Si₂O₄ at 1.7 Å (the cut goes through a plane of Ca₂, and leaves it partly filled, with Ca)", "on_the_relaxed_bare_face": "each element's outermost atom lies at a depth of 0.0 Å for Ca, 0.0 Å for O and 1.4 Å for Si", "note": "The lattice lengths are the unstrained crystal's, and the bare levels the strained film's.", "hse06_gap_eV": 5.93, "r2scan_rvv10_gap_without_spin_orbit_coupling_eV": 4.7, "spin_orbit_coupling_included": false, "bare_ionisation_energy_eV": 6.37, "bare_electron_affinity_eV": 0.44}, "fit": "1 cell of Ca₂SiO₄(010) on 2 of Rh₂O₃(100), with [001] along [010], in 55.7 Å² and 224 atoms; the film is strained by +2.1% and −3.7% in the plane and +0.8% along its normal", "values": {"valence_offset_eV": -1.55, "conduction_offset_eV": 1.81, "work_of_separation_J_per_m2": 1.7, "shortest_distance_across_A": 2.02, "interface_dipole_eV": -1.24, "alignment": "straddling (type I), with the lower conduction edge in Rh₂O₃ and the higher valence edge in Rh₂O₃"}, "standard_errors": {}, "definitions": {"valence_offset_eV": "The film's valence edge less the substrate's.", "conduction_offset_eV": "The film's conduction edge less the substrate's.", "work_of_separation_J_per_m2": "The energy to part the interface into two relaxed slabs, with the film still strained.", "shortest_distance_across_A": "The shortest distance between an atom of the substrate and one of the film.", "interface_dipole_eV": "How far joining raises the film's levels against the substrate's, from where a common vacuum level puts them."}, "search": ["the learned potential PET-MAD, with D3's dispersion, relaxed 32 placings, and has a work of separation of 1.71 J/m² for this one", "Rh₂O₃ ends, before relaxing and in one cell of its face, in O₂, Rh₂ at 0.3 Å, O₂ at 1.1 Å, Rh₂ at 1.9 Å", "Ca₂SiO₄ ends, before relaxing and in one cell of its face, in Ca, O₂ at 0.4 Å, Ca₂Si₂O₄ at 1.7 Å (the cut goes through a plane of Ca₂, and leaves it partly filled, with Ca)"], "other_endings": [], "bonding": "shortest distance across 2.02 Å (O–Rh, the film's atom first); contacts within 1.17 times their covalent radii and 0.7 Å of both atoms' shortest: O–Rh 7.2 per nm² at 2.02–2.34 Å, Ca–O 9.0 per nm² at 2.12–2.50 Å, Ca–Rh 1.8 per nm² at 2.66 Å", "structure": {"cell_A": [[5.177, 0.0, 0.0], [0.0, 10.76, 0.0], [0.0, 0.0, 60.48]], "symbols": "O O Rh Rh O O Rh Rh O O O O Rh Rh O O Rh Rh O O O O Rh Rh O O Rh Rh O O O O Rh Rh O O Rh Rh O O O O Rh Rh O O Rh Rh O O O O Rh Rh O O Rh Rh O O O O Rh Rh O O Rh Rh O O O O Rh Rh O O Rh Rh O O O O Rh Rh O O Rh Rh O O O O Rh Rh O O Rh Rh O O O O Rh Rh O O Rh Rh O O O O Rh Rh O O Rh Rh O O O O Rh Rh O O Rh Rh O O O O Rh Rh O O Rh Rh O O Ca O O Ca Ca Si Si O O O O O O Ca Ca O O Ca Ca Si Si O O O O O O Ca Ca O O Ca Ca Si Si O O O O O O Ca Ca O O Ca Ca Si Si O O O O O O Ca Ca O O Ca Ca Si Si O O O O O O Ca Ca O O Ca Ca Si Si O O O O O O Ca", "substrate_atoms": 140, "positions_from_the_learned_potential_A": [[0.54, 2.04, 7.93], [4.63, 4.73, 7.92], [1.22, 0.2, 8.26], [3.96, 2.89, 8.26], [2.32, 4.04, 8.93], [2.85, 1.35, 8.93], [3.86, 5.21, 9.75], [1.31, 2.52, 9.75], [4.62, 3.27, 10.1], [0.55, 0.58, 10.1], [3.13, 0.61, 11.53], [2.04, 3.3, 11.53], [3.87, 2.52, 11.86], [1.3, 5.21, 11.86], [0.26, 1.34, 12.63], [4.92, 4.03, 12.63], [1.3, 2.85, 13.4], [3.88, 0.16, 13.4], [2.04, 4.77, 13.73], [3.14, 2.08, 13.73], [0.55, 2.08, 15.15], [4.63, 4.77, 15.15], [1.29, 0.16, 15.48], [3.88, 2.85, 15.48], [2.33, 4.04, 16.25], [2.85, 1.34, 16.25], [3.88, 5.22, 17.02], [1.29, 2.53, 17.02], [4.63, 3.3, 17.35], [0.55, 0.61, 17.35], [3.14, 0.61, 18.78], [2.04, 3.3, 18.78], [3.88, 2.53, 19.1], [1.3, 5.22, 19.1], [0.26, 1.34, 19.87], [4.92, 4.04, 19.87], [1.3, 2.85, 20.65], [3.88, 0.16, 20.65], [2.04, 4.77, 20.97], [3.14, 2.08, 20.97], [0.55, 2.08, 22.4], [4.63, 4.77, 22.4], [1.29, 0.16, 22.72], [3.88, 2.85, 22.72], [2.33, 4.04, 23.5], [2.85, 1.34, 23.5], [3.88, 5.22, 24.27], [1.29, 2.53, 24.27], [4.63, 3.3, 24.59], [0.55, 0.61, 24.59], [3.14, 0.61, 26.02], [2.04, 3.3, 26.02], [3.88, 2.53, 26.34], [1.3, 5.22, 26.34], [0.26, 1.34, 27.13], [4.92, 4.03, 27.12], [1.31, 2.85, 27.91], [3.88, 0.17, 27.87], [2.03, 4.76, 28.22], [3.15, 2.06, 28.23], [0.57, 2.09, 29.73], [4.59, 4.74, 29.64], [1.3, 0.15, 30.01], [3.88, 2.79, 30.02], [2.25, 3.95, 30.76], [2.83, 1.31, 30.83], [3.75, 5.08, 31.42], [1.29, 2.4, 31.62], [4.6, 3.28, 31.9], [0.56, 0.55, 31.89], [0.54, 7.42, 7.93], [4.63, 10.11, 7.92], [1.22, 5.58, 8.26], [3.96, 8.27, 8.26], [2.32, 9.42, 8.93], [2.85, 6.73, 8.93], [3.86, 10.59, 9.75], [1.31, 7.9, 9.75], [4.62, 8.65, 10.1], [0.55, 5.96, 10.1], [3.13, 5.99, 11.53], [2.04, 8.69, 11.53], [3.87, 7.9, 11.86], [1.3, 10.59, 11.86], [0.26, 6.72, 12.63], [4.92, 9.41, 12.63], [1.3, 8.23, 13.4], [3.88, 5.54, 13.4], [2.04, 10.15, 13.73], [3.14, 7.46, 13.73], [0.55, 7.46, 15.15], [4.63, 10.15, 15.15], [1.29, 5.54, 15.48], [3.88, 8.23, 15.48], [2.33, 9.42, 16.25], [2.85, 6.73, 16.25], [3.88, 10.6, 17.02], [1.29, 7.91, 17.02], [4.63, 8.68, 17.35], [0.55, 5.99, 17.35], [3.14, 5.99, 18.78], [2.04, 8.68, 18.78], [3.88, 7.91, 19.1], [1.3, 10.6, 19.1], [0.26, 6.73, 19.87], [4.92, 9.42, 19.87], [1.3, 8.23, 20.65], [3.88, 5.54, 20.65], [2.04, 10.15, 20.97], [3.14, 7.46, 20.97], [0.55, 7.46, 22.4], [4.63, 10.15, 22.4], [1.29, 5.54, 22.72], [3.88, 8.23, 22.72], [2.33, 9.42, 23.5], [2.85, 6.73, 23.5], [3.88, 10.6, 24.27], [1.29, 7.91, 24.27], [4.63, 8.68, 24.59], [0.55, 5.99, 24.59], [3.14, 5.99, 26.02], [2.04, 8.68, 26.02], [3.88, 7.91, 26.34], [1.3, 10.6, 26.34], [0.26, 6.73, 27.11], [4.92, 9.41, 27.11], [1.31, 8.24, 27.87], [3.87, 5.54, 27.89], [2.04, 10.15, 28.22], [3.14, 7.46, 28.21], [0.57, 7.5, 29.61], [4.62, 10.2, 29.61], [1.23, 5.51, 29.97], [3.91, 8.26, 29.94], [2.36, 9.38, 30.77], [2.84, 6.72, 30.74], [3.91, 10.55, 31.48], [1.28, 7.84, 31.46], [4.75, 8.79, 31.78], [0.37, 6.03, 31.74], [0.94, 1.76, 52.56], [0.72, 10.22, 52.08], [4.86, 3.75, 52.52], [1.07, 5.33, 51.22], [3.78, 10.51, 50.79], [4.05, 3.29, 51.19], [0.97, 8.87, 51.12], [0.3, 7.41, 51.46], [4.68, 1.79, 50.93], [2.41, 3.17, 51.3], [2.55, 8.69, 50.92], [4.64, 4.19, 49.95], [0.13, 9.29, 49.72], [3.87, 7.44, 49.67], [1.14, 2.4, 49.39], [2.62, 0.56, 49.05], [2.13, 5.74, 49.12], [1.13, 9.92, 47.78], [3.82, 4.64, 47.73], [3.35, 1.24, 47.75], [1.56, 6.56, 47.81], [2.33, 8.01, 47.84], [2.66, 2.74, 47.73], [4.98, 1.33, 47.79], [5.11, 6.64, 47.78], [2.21, 5.84, 46.47], [2.72, 0.46, 46.46], [1.17, 2.25, 46.08], [3.76, 7.63, 46.08], [0.13, 9.41, 45.7], [4.8, 4.04, 45.7], [1.25, 5.29, 44.38], [3.68, 10.66, 44.38], [4.14, 3.31, 44.38], [0.79, 8.69, 44.38], [0.08, 7.2, 44.38], [4.85, 1.82, 44.38], [2.51, 3.23, 44.38], [2.42, 8.6, 44.39], [4.8, 4.04, 43.06], [0.13, 9.42, 43.07], [3.76, 7.63, 42.69], [1.17, 2.25, 42.69], [2.72, 0.47, 42.31], [2.21, 5.85, 42.31], [1.09, 9.98, 40.99], [3.83, 4.59, 40.99], [3.38, 1.19, 40.99], [1.55, 6.57, 40.99], [2.26, 8.06, 40.99], [2.67, 2.68, 40.99], [5.01, 1.28, 40.98], [5.1, 6.65, 40.99], [2.21, 5.84, 39.67], [2.72, 0.46, 39.67], [1.17, 2.25, 39.29], [3.76, 7.63, 39.29], [0.13, 9.41, 38.91], [4.8, 4.04, 38.91], [1.24, 5.27, 37.63], [3.65, 10.66, 37.58], [4.13, 3.28, 37.62], [0.79, 8.68, 37.59], [0.09, 7.17, 37.66], [4.84, 1.79, 37.62], [2.51, 3.22, 37.58], [2.42, 8.58, 37.57], [4.77, 4.02, 36.31], [0.1, 9.32, 36.23], [3.85, 7.44, 36.0], [1.12, 2.29, 35.87], [2.47, 0.51, 35.63], [2.18, 6.05, 35.65], [0.86, 10.16, 34.07], [4.06, 3.92, 34.1], [3.24, 1.03, 34.27], [1.51, 6.25, 34.19], [1.74, 7.83, 33.61], [2.31, 2.27, 33.7], [4.74, 1.52, 34.51], [5.08, 6.09, 34.38], [2.55, 5.36, 33.24], [3.23, 10.42, 33.38], [3.87, 7.26, 32.93]], "relaxed_positions_A": [[0.54, 2.04, 7.93], [4.63, 4.73, 7.92], [1.22, 0.2, 8.26], [3.96, 2.89, 8.26], [2.32, 4.04, 8.93], [2.85, 1.35, 8.93], [3.86, 5.21, 9.75], [1.31, 2.52, 9.75], [4.62, 3.27, 10.1], [0.55, 0.58, 10.1], [3.13, 0.61, 11.53], [2.04, 3.3, 11.53], [3.87, 2.52, 11.86], [1.3, 5.21, 11.86], [0.26, 1.34, 12.63], [4.92, 4.03, 12.63], [1.3, 2.85, 13.4], [3.88, 0.16, 13.4], [2.04, 4.77, 13.73], [3.14, 2.08, 13.73], [0.55, 2.08, 15.15], [4.63, 4.77, 15.15], [1.29, 0.16, 15.48], [3.88, 2.85, 15.48], [2.33, 4.04, 16.25], [2.85, 1.34, 16.25], [3.88, 5.22, 17.02], [1.29, 2.53, 17.02], [4.63, 3.3, 17.35], [0.55, 0.61, 17.35], [3.14, 0.61, 18.78], [2.04, 3.3, 18.78], [3.88, 2.53, 19.1], [1.3, 5.22, 19.1], [0.26, 1.34, 19.87], [4.92, 4.04, 19.87], [1.3, 2.85, 20.65], [3.88, 0.16, 20.65], [2.04, 4.77, 20.97], [3.14, 2.08, 20.97], [0.55, 2.08, 22.4], [4.63, 4.77, 22.4], [1.29, 0.16, 22.72], [3.88, 2.85, 22.72], [2.33, 4.04, 23.5], [2.85, 1.34, 23.5], [3.88, 5.22, 24.27], [1.29, 2.53, 24.27], [4.63, 3.3, 24.59], [0.55, 0.61, 24.59], [3.14, 0.61, 26.02], [2.04, 3.3, 26.02], [3.88, 2.53, 26.34], [1.3, 5.22, 26.34], [0.26, 1.35, 27.12], [4.91, 4.04, 27.12], [1.3, 2.85, 27.9], [3.88, 0.17, 27.87], [2.04, 4.76, 28.21], [3.13, 2.06, 28.23], [0.56, 2.09, 29.71], [4.6, 4.74, 29.63], [1.3, 0.16, 30.0], [3.86, 2.79, 30.0], [2.25, 3.96, 30.75], [2.83, 1.3, 30.82], [3.75, 5.08, 31.42], [1.29, 2.41, 31.6], [4.6, 3.29, 31.87], [0.55, 0.57, 31.87], [0.54, 7.42, 7.93], [4.63, 10.11, 7.92], [1.22, 5.58, 8.26], [3.96, 8.27, 8.26], [2.32, 9.42, 8.93], [2.85, 6.73, 8.93], [3.86, 10.59, 9.75], [1.31, 7.9, 9.75], [4.62, 8.65, 10.1], [0.55, 5.96, 10.1], [3.13, 5.99, 11.53], [2.04, 8.69, 11.53], [3.87, 7.9, 11.86], [1.3, 10.59, 11.86], [0.26, 6.72, 12.63], [4.92, 9.41, 12.63], [1.3, 8.23, 13.4], [3.88, 5.54, 13.4], [2.04, 10.15, 13.73], [3.14, 7.46, 13.73], [0.55, 7.46, 15.15], [4.63, 10.15, 15.15], [1.29, 5.54, 15.48], [3.88, 8.23, 15.48], [2.33, 9.42, 16.25], [2.85, 6.73, 16.25], [3.88, 10.6, 17.02], [1.29, 7.91, 17.02], [4.63, 8.68, 17.35], [0.55, 5.99, 17.35], [3.14, 5.99, 18.78], [2.04, 8.68, 18.78], [3.88, 7.91, 19.1], [1.3, 10.6, 19.1], [0.26, 6.73, 19.87], [4.92, 9.42, 19.87], [1.3, 8.23, 20.65], [3.88, 5.54, 20.65], [2.04, 10.15, 20.97], [3.14, 7.46, 20.97], [0.55, 7.46, 22.4], [4.63, 10.15, 22.4], [1.29, 5.54, 22.72], [3.88, 8.23, 22.72], [2.33, 9.42, 23.5], [2.85, 6.73, 23.5], [3.88, 10.6, 24.27], [1.29, 7.91, 24.27], [4.63, 8.68, 24.59], [0.55, 5.99, 24.59], [3.14, 5.99, 26.02], [2.04, 8.68, 26.02], [3.88, 7.91, 26.34], [1.3, 10.6, 26.34], [0.26, 6.73, 27.11], [4.92, 9.42, 27.11], [1.3, 8.25, 27.87], [3.87, 5.54, 27.88], [2.04, 10.15, 28.21], [3.13, 7.46, 28.21], [0.57, 7.5, 29.59], [4.63, 10.19, 29.59], [1.23, 5.52, 29.95], [3.9, 8.26, 29.93], [2.35, 9.38, 30.76], [2.83, 6.71, 30.72], [3.91, 10.55, 31.47], [1.27, 7.84, 31.45], [4.76, 8.81, 31.77], [0.38, 6.04, 31.71], [0.95, 1.76, 52.56], [0.73, 10.22, 52.08], [4.87, 3.75, 52.52], [1.08, 5.33, 51.22], [3.79, 10.52, 50.8], [4.06, 3.29, 51.2], [0.97, 8.87, 51.12], [0.31, 7.41, 51.46], [4.69, 1.79, 50.93], [2.42, 3.17, 51.3], [2.56, 8.69, 50.92], [4.65, 4.19, 49.95], [0.14, 9.29, 49.72], [3.87, 7.44, 49.67], [1.15, 2.4, 49.39], [2.63, 0.56, 49.05], [2.14, 5.74, 49.12], [1.14, 9.93, 47.78], [3.83, 4.64, 47.74], [3.36, 1.24, 47.75], [1.57, 6.56, 47.81], [2.33, 8.01, 47.85], [2.67, 2.74, 47.73], [4.99, 1.33, 47.79], [5.12, 6.64, 47.78], [2.22, 5.84, 46.47], [2.72, 0.47, 46.46], [1.18, 2.25, 46.08], [3.77, 7.63, 46.08], [0.14, 9.42, 45.7], [4.81, 4.04, 45.7], [1.26, 5.29, 44.39], [3.69, 10.66, 44.39], [4.15, 3.31, 44.38], [0.8, 8.69, 44.39], [0.09, 7.2, 44.39], [4.86, 1.82, 44.38], [2.52, 3.23, 44.39], [2.43, 8.6, 44.39], [4.81, 4.04, 43.06], [0.14, 9.42, 43.07], [3.77, 7.63, 42.69], [1.18, 2.25, 42.69], [2.73, 0.47, 42.31], [2.22, 5.85, 42.31], [1.1, 9.98, 40.99], [3.84, 4.6, 40.99], [3.39, 1.19, 40.99], [1.56, 6.57, 40.99], [2.27, 8.06, 40.99], [2.67, 2.68, 40.99], [5.01, 1.28, 40.99], [5.11, 6.66, 40.99], [2.22, 5.84, 39.67], [2.72, 0.47, 39.67], [1.18, 2.25, 39.29], [3.77, 7.63, 39.29], [0.14, 9.42, 38.91], [4.81, 4.04, 38.91], [1.25, 5.27, 37.63], [3.66, 10.65, 37.57], [4.14, 3.28, 37.62], [0.8, 8.67, 37.59], [0.1, 7.17, 37.67], [4.85, 1.79, 37.62], [2.51, 3.21, 37.58], [2.43, 8.58, 37.57], [4.78, 4.03, 36.31], [0.11, 9.32, 36.23], [3.87, 7.42, 36.0], [1.13, 2.3, 35.86], [2.47, 0.51, 35.62], [2.17, 6.08, 35.65], [0.87, 10.14, 34.05], [4.06, 3.92, 34.09], [3.24, 1.03, 34.27], [1.5, 6.26, 34.18], [1.71, 7.84, 33.6], [2.32, 2.29, 33.7], [4.75, 1.52, 34.51], [5.08, 6.08, 34.36], [2.54, 5.36, 33.24], [3.22, 10.43, 33.36], [3.85, 7.28, 32.92]], "largest_force_eV_per_A": 0.017}, "notes_on_the_results": {"warnings": ["Ca₂SiO₄'s bare levels, and so the dipole, are those of its partly filled plane, and may be far from a real surface's. So may the line-up, where the crystals hardly bond."]}, "run_times": ["structure search with the learned potential PET-MAD and D3 (224 atoms): 625 s on 16 vCPUs (AMD EPYC).", "r²SCAN+rVV10 potentials and edges of a bulk crystal in our DFT code, 2 runs (20 to 28 atoms): 10 to 15 s each on 16 vCPUs (AMD EPYC).", "HSE06 band edges of a bulk crystal in our DFT code, 2 runs (20 to 28 atoms): 6 to 21 s each on 60 vCPUs (AMD EPYC).", "r²SCAN+rVV10 relaxation of a slab in our DFT code, 3 runs (84 to 224 atoms): 144 to 1,488 s each on 16 vCPUs (AMD EPYC, Intel Xeon).", "r²SCAN+rVV10 single point of a slab in our DFT code, 3 runs (84 to 224 atoms): 28 to 486 s each on 16 vCPUs (AMD EPYC, Intel Xeon)."]}